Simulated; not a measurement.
{"formula": "Na5InGe2", "space_group": "P2_1/m", "property": "Bader charges", "method": {"name": "r²SCAN, with Bader's analysis of the density", "program": "our DFT code", "known_error": "In our tests on over 100 crystals, our DFT code's and VASP's mean charges of an element differed by 0.01 e in the median, and by about 0.3 e at most, in perchlorates, where our DFT code's match a calculation with all the electrons."}, "notes": ["A Bader charge is not an oxidation state: in a salt it's usually smaller, and in an alloy it also counts how the atoms share the space.", "Our own script averages the atoms' charges, and gives any maximum of the density on a bond between two like atoms of a non-metal or metalloid to those atoms."], "caution": "The crystal's structure or ground state is in some doubt; see the notes after the results.", "values": {"mean_charges_e": {"Na": 0.78, "In": -0.53, "Ge": -1.68}, "mean_basin_volumes_Å3": {"Na": 12.2, "In": 45.5, "Ge": 58.1}}, "structure": {"cell": {"a": 5.783, "b": 9.323, "c": 8.316, "beta": 96.49}, "sites": [["Na", "2e", 0.0774, 0.25, 0.4853], ["Na", "4f", 0.1711, 0.5689, 0.8751], ["Na", "4f", 0.4029, 0.5747, 0.3139], ["In", "2e", 0.318, 0.25, 0.0874], ["Ge", "2e", 0.0345, 0.25, 0.8347], ["Ge", "2e", 0.556, 0.25, 0.3624]], "relaxed_in": "r²SCAN", "starting_structure": "a guess, made by putting other elements into another crystal's structure, and relaxing or resizing it with learned potentials"}, "ground_state": {"method": "r²SCAN", "program": "our DFT code", "energy_above_hull_meV_per_atom": 0, "magnetic_order": "none"}, "notes_on_the_results": {"notes": ["The remaining notes are on the crystal's structure and ground state.", "In r²SCAN, a gap as narrow as this crystal's is often half the real one, or less."]}, "run_times": {"this_property": ["Our DFT code, r²SCAN single point with Bader charges (16 atoms, 84 k-points): 17 s on 16 vCPUs (Intel Xeon)."]}}